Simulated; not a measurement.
{"series": "Local modes of Al_Zn(+1) across hosts", "what_changes": "the host", "about": "These values are gathered from the members' own records, and the series may have further members that aren't given here. A pair of members is compared in the methods that have both. The methods disagree on it if two put it in opposite orders, each by more than any stated margin, and it's otherwise too close to tell if one is within that margin. Signs are counted likewise. A percentage is null where the mean size is within the margin. Agreement between methods doesn't show that they're right.", "quantities": [{"quantity": "the harmonic wavenumber of the highest local vibrational mode of the defect's light atoms and their neighbours, in cm⁻¹", "methods_and_checks": ["Plane-wave PAW DFT in VASP, by finite displacements, in cells of 64 to 224 sites. Each method relaxes the defect itself, on one fixed lattice. A mode counts as local only outside the host's phonon bands, so a defect with none may still vibrate faster than one whose mode lies in a gap between them. Another method's value is for the mode that is highest in r²SCAN, though it may not be that method's own highest. It's r²SCAN's value times their ratio, which may be from a smaller cell or fewer k-points. A small v is a vacancy. For modes of heavier atoms, r²SCAN passed a check against 45 measured lines in semiconductors, with none in an oxide. It found no mode for one. Its harmonic values of the rest were 2.0% off on average and 9% at worst, and its changes between defects in one host were 8% off, with the right sign in 269 of the 270 that were over 3%. HSE06 was about 2% off, and PBEsol and RPBE 3 to 4% too low."], "members": [{"member": "crystalline InGaZnO₄, with Ga and Zn ordered in rows", "note": "In r²SCAN it lies 5% above the host's phonon bands, but so near them that the longest longitudinal optical waves, which the cell lacks, may reach it. The light atom with the largest share is Al (30%), which is nearest to O at 1.79 Å and O at 1.79 Å.", "r²SCAN": 731.0, "HSE06": 732.0, "PBEsol": 702.0, "RPBE": 725.0}, {"member": "wurtzite ZnO", "note": "In r²SCAN it lies 19% above the host's phonon bands. The light atom with the largest share is Al (40%), which is nearest to O at 1.79 Å and O at 1.79 Å.", "r²SCAN": 697.0, "HSE06": 698.0, "PBEsol": 670.0, "RPBE": 697.0}, {"member": "zinc-blende ZnSe", "note": "In r²SCAN it lies 42% above the host's phonon bands. The light atom with the largest share is Al (82%), which is nearest to Se at 2.41 Å and Se at 2.41 Å.", "r²SCAN": 352.0, "HSE06": 363.0, "PBEsol": 338.0, "RPBE": 355.0}, {"member": "zinc-blende ZnTe", "note": "In r²SCAN it lies 50% above the host's phonon bands. The light atom with the largest share is Al (88%), which is nearest to Te at 2.65 Å and Te at 2.65 Å.", "r²SCAN": 305.0, "HSE06": 312.0, "PBEsol": 292.0, "RPBE": 307.0}], "agreement": {"margin": 10.0, "all methods": {"on_each_member's_sign": {"agree": 4, "disagree": 0}, "on_each_pair's_order": {"agree": 6, "disagree": 0}}, "HSE06 against r²SCAN": {"on_each_member's_sign": {"agree": 4, "disagree": 0}, "on_each_pair's_order": {"agree": 6, "disagree": 0}, "mean_difference": 5.0, "mean_absolute_difference_as_percent_of_the_mean_size": 1.0, "mean_absolute_difference_in_changes_between_members_as_percent_of_their_mean_size": 2.2}, "PBEsol against r²SCAN": {"on_each_member's_sign": {"agree": 4, "disagree": 0}, "on_each_pair's_order": {"agree": 6, "disagree": 0}, "mean_difference": -20.8, "mean_absolute_difference_as_percent_of_the_mean_size": 4.0, "mean_absolute_difference_in_changes_between_members_as_percent_of_their_mean_size": 3.8}, "RPBE against r²SCAN": {"on_each_member's_sign": {"agree": 4, "disagree": 0}, "on_each_pair's_order": {"agree": 6, "disagree": 0}, "mean_difference": -0.25, "mean_absolute_difference_as_percent_of_the_mean_size": 0.5, "mean_absolute_difference_in_changes_between_members_as_percent_of_their_mean_size": 1.8}}}]}